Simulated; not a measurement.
{"formula": "Rb3GdSb2O6", "space_group": "P-3m1", "property": "orbital make-up of the electronic states", "method": {"name": "r²SCAN, with Löwdin's projections of the states", "program": "our DFT code", "known_error": "In our tests on 61 crystals, our DFT code and VASP agreed within 0.05 eV on a centre and 1 point on a share nine times in ten, but another choice of orbitals often changes a share by 10 to 60% of itself, and typically moves a centre by 0.1 eV, or by 0.3 for an early metal's d and 0.7 for a metal's p."}, "notes": ["Our DFT code projects the states on free atoms' orbitals, made orthogonal by Löwdin's method, and our own script averages over energy, so counts and shares are approximate.", "A shell's centre is the mean energy of the middle 80% of its filled states, over all its element's atoms, and its marks are the means around their 10% and 90% points. Its count includes its share of the bonds, so a formally empty shell has one too.", "What a shell has below the lowest energy that is counted, as in the 2s bands of N, O and F, is left out, so its count can be short.", "r²SCAN puts Gd's filled 4f states about 3 eV too high, and its empty ones too low.", "Energies are from the valence-band top, and states are counted down to −12 eV, or −17 for Rb 4p and Sb 5s. A shell may have gaps between its marks, so its centre is a mean and needn't be a level. Weight in a distant band can pull a mark far out, and the centre too.", "The shares of the highest filled and the lowest empty state are means over any states that are degenerate with them. Those within 0.3 eV can differ, since a flatter band nearby can outweigh that state.", "The rest of the states lies in shells that aren't named, such as most elements' outer s, or in no orbital, as between the atoms. At the lowest empty state it is so large that the named shells are a poor description. Most metals' empty p shells aren't projected on, so their neighbours' counts and shares take in part of that weight.", "The d shell of Gd is wide enough to take in part of the neighbours' states, so its weight in the filled states can be too high.", "These states are calculated without spin–orbit coupling, which would split Gd 4f, Rb 4p and Sb 5p.", "The remaining notes are on the crystal's structure and ground state.", "The gap in r²SCAN is typically 20 to 30% too narrow, by our tests.", "r²SCAN can choose the wrong magnetic order, or give one to a crystal that really has none."], "caution": "The crystal's structure or ground state is in some doubt; see the notes after the results.", "structure": {"cell": {"a": 6.168, "c": 7.47}, "sites": [["Rb", "1a", 0, 0, 0], ["Rb", "2d", "1/3", "2/3", 0.3442], ["Gd", "1b", 0, 0, 0.5], ["Sb", "2d", "1/3", "2/3", 0.8067], ["O", "6i", 0.1741, 0.8259, 0.6828]], "relaxed_in": "r²SCAN", "starting_structure": "a guess, made by putting other elements into another crystal's structure, and relaxing or resizing it with learned potentials"}, "values": {"filled_shells": {"Rb 4p": {"electrons_per_atom": 6.0, "centre_eV": -9.86, "lower_mark_eV": -10.2, "upper_mark_eV": -9.6}, "Gd 5d": {"electrons_per_atom": 1.3, "centre_eV": -2.8, "lower_mark_eV": -6.4, "upper_mark_eV": -1.2}, "Gd 4f": {"electrons_per_atom": 7.1, "centre_eV": -2.7, "lower_mark_eV": -3.1, "upper_mark_eV": -2.1}, "Sb 5s": {"electrons_per_atom": 1.3, "centre_eV": -6.51, "lower_mark_eV": -7.8, "upper_mark_eV": -0.7}, "Sb 5p": {"electrons_per_atom": 1.8, "centre_eV": -3.15, "lower_mark_eV": -4.5, "upper_mark_eV": -0.7}, "O 2p": {"electrons_per_atom": 5.1, "centre_eV": -2.15, "lower_mark_eV": -4.7, "upper_mark_eV": -0.9}}, "shares_within_0.3_eV_of_the_valence_band_top_percent": {"O 2p": 60, "Sb 5p": 16, "Sb 5s": 14, "Gd 4f": 3, "Gd 5d": 1, "the rest": 5}, "shares_within_0.3_eV_of_the_conduction_band_bottom_percent": {"Sb 5p": 41, "O 2p": 16, "Gd 5d": 2, "Gd 4f": 2, "Sb 5s": 1, "the rest": 38}, "shares_of_the_highest_filled_state_percent": {"O 2p": 58, "Sb 5p": 18, "Sb 5s": 16, "Gd 4f": 4, "the rest": 5}, "shares_of_the_lowest_empty_state_percent": {"Sb 5p": 40, "O 2p": 14, "Gd 5d": 2, "the rest": 44}, "other_spins_edge_below_the_valence_band_top_eV": 0.19, "other_spins_edge_above_the_conduction_band_bottom_eV": 0.03, "top_and_bottom_have_opposite_spins": false}, "ground_state": {"method": "r²SCAN", "program": "our DFT code", "energy_above_hull_meV_per_atom": 0, "magnetic_order": "ferromagnetic", "kind_of_order_is_decided_in_this_method": false}, "notes_on_the_results": {"notes": ["The highest energy at which Rb 4p holds most of the states is −9.62 eV, and the next band begins 1.65 eV above that.", "The remaining notes are on the crystal's structure and ground state.", "The magnetic order is undecided, since the lowest states are too close to rank with confidence.", "The gap depends on the order: in r²SCAN and on the same k-points, another state, with opposed spins and no net moment, has a gap that is 0.10 eV wider."]}, "run_times": {"this_property": ["Our DFT code, r²SCAN single point with density of states (12 atoms, 100 k-points, 968-point k-mesh for the density of states, spin-polarised): 24 s on 16 vCPUs (AMD EPYC)."]}}